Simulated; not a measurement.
{"series": "Pb at the grain boundaries of Al (fcc)", "what_changes": "the boundary", "about": "These values are gathered from the members' own records, and the series may have further members that aren't given here. A pair of members is compared in the methods that have both. The methods disagree on it if two put it in opposite orders, each by more than any stated margin, and it's otherwise too close to tell if one is within that margin. Signs are counted likewise. A percentage is null where the mean size is within the margin. Agreement between methods doesn't show that they're right.", "quantities": [{"quantity": "segregation energy, in eV: the guest's lowest form at the boundary less its lowest in the bulk, so negative where it's bound", "methods_and_checks": ["r²SCAN relaxations, from a learned potential's search, with the other methods as single points on those structures, scaled to their own lattices. They're at 0 K, with one guest in a small periodic cell. In our tests on 14 cases in metals, twice the area moved the lowest segregation energy by 0.04 eV on average (6% of the mean size, and at most 0.20 eV), and the change in the work of separation by 0.05 eV on average (5% of the mean size, and at most 0.39 eV). Harder searches on other potentials found a form over 0.05 eV lower, in the bulk or at the boundary, in none of 40 random cases, and on the faces in 1 of 40. This sort missed its lab check, of segregation energies in metals. Differences between guests' enthalpies in one metal were off by 0.43 eV, or 139% of their measured size. The median of three of our higher-energy boundaries stood for a polycrystal. Ours is the lowest site's energy at 0 K, while a measurement is made hot, and averages over many sites."], "members": [{"member": "Σ9 (221)[1-10] symmetric tilt boundary", "r²SCAN": -0.76, "PBEsol": -0.65, "RPBE": -0.67}, {"member": "Σ7 (321)[-111] symmetric tilt boundary", "r²SCAN": -1.17, "PBEsol": -0.98, "RPBE": -1.02}, {"member": "Σ5 (210)[001] symmetric tilt boundary", "r²SCAN": -1.27, "PBEsol": -1.02, "RPBE": -1.06}], "agreement": {"margin": 0.05, "all methods": {"on_each_member's_sign": {"agree": 3, "disagree": 0}, "on_each_pair's_order": {"agree": 2, "disagree": 0, "too_close_to_tell": 1}}, "PBEsol against r²SCAN": {"on_each_member's_sign": {"agree": 3, "disagree": 0}, "on_each_pair's_order": {"agree": 2, "disagree": 0, "too_close_to_tell": 1}, "mean_difference": 0.183, "mean_absolute_difference_as_percent_of_the_mean_size": 17.2, "mean_absolute_difference_in_changes_between_members_as_percent_of_their_mean_size": 27.5}, "RPBE against r²SCAN": {"on_each_member's_sign": {"agree": 3, "disagree": 0}, "on_each_pair's_order": {"agree": 2, "disagree": 0, "too_close_to_tell": 1}, "mean_difference": 0.15, "mean_absolute_difference_as_percent_of_the_mean_size": 14.1, "mean_absolute_difference_in_changes_between_members_as_percent_of_their_mean_size": 23.5}}}, {"quantity": "change in the ideal work of separation, in eV for each guest, when the boundary is parted into two free faces, with the guest in its lowest form on or just under either face", "methods_and_checks": ["r²SCAN relaxations, from a learned potential's search, with the other methods as single points on those structures, scaled to their own lattices. They're at 0 K, with one guest in a small periodic cell. In our tests on 14 cases in metals, twice the area moved the lowest segregation energy by 0.04 eV on average (6% of the mean size, and at most 0.20 eV), and the change in the work of separation by 0.05 eV on average (5% of the mean size, and at most 0.39 eV). Harder searches on other potentials found a form over 0.05 eV lower, in the bulk or at the boundary, in none of 40 random cases, and on the faces in 1 of 40. This sort passed its lab check, of the sign of a guest's effect on cohesion in metals. Most of those measurements are loose, and the size of the change is unchecked."], "members": [{"member": "Σ9 (221)[1-10] symmetric tilt boundary", "r²SCAN": -1.57, "PBEsol": -1.21, "RPBE": -1.4}, {"member": "Σ7 (321)[-111] symmetric tilt boundary", "r²SCAN": -1.25, "PBEsol": -0.98, "RPBE": -1.11}, {"member": "Σ5 (210)[001] symmetric tilt boundary", "r²SCAN": -1.14, "PBEsol": -0.91, "RPBE": -1.08}], "agreement": {"margin": 0.05, "all methods": {"on_each_member's_sign": {"agree": 3, "disagree": 0}, "on_each_pair's_order": {"agree": 2, "disagree": 0, "too_close_to_tell": 1}}, "PBEsol against r²SCAN": {"on_each_member's_sign": {"agree": 3, "disagree": 0}, "on_each_pair's_order": {"agree": 3, "disagree": 0}, "mean_difference": 0.287, "mean_absolute_difference_as_percent_of_the_mean_size": 21.7, "mean_absolute_difference_in_changes_between_members_as_percent_of_their_mean_size": 30.2}, "RPBE against r²SCAN": {"on_each_member's_sign": {"agree": 3, "disagree": 0}, "on_each_pair's_order": {"agree": 2, "disagree": 0, "too_close_to_tell": 1}, "mean_difference": 0.123, "mean_absolute_difference_as_percent_of_the_mean_size": 9.3, "mean_absolute_difference_in_changes_between_members_as_percent_of_their_mean_size": 25.6}}}]}